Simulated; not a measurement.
{"material": "P2₁/c HfO₂(11-1) on C2/c Y₂SiO₅(10-1)", "family": "junctions of semiconductors and insulators", "design": {"substrate": "Y2SiO5", "film": "HfO2", "fit": 1}, "method": "One abrupt interface between two stoichiometric slabs in vacuum, at 0 K, with the film strained to the substrate. Indices are on the axes of each space group's standard setting. Each crystal was relaxed beforehand in r²SCAN+rVV10 in VASP. The learned potential PET-MAD ranked its faces and endings, and with D3 chose the arrangement, and but for magnetic metals and some other magnets set the film's thinning and inner displacements and each slab's far face, which DFT holds as they are. r²SCAN+rVV10 in our DFT code (PAW, 480 eV, dipole correction) relaxed up to 6 Å on each side of the interface, and the same atoms of each slab alone, for up to three pairs of endings. The values are those of the pair with the highest work of separation less the cost of its two cuts, which is the potential's less what the bare slabs gain in DFT. Band edges are those of the unstrained bulk crystals in HSE06, plus any spin–orbit shift from r²SCAN in VASP, lined up by the atoms' potentials in each slab's middle, and followed to the interface along any field there.", "check_against_measurements": {"summary": "The valence offsets were compared with published measurements on 103 pairs, whatever face was measured, and the conduction offsets on 40, many of them derived from measured gaps. They were 0.91 and 0.93 eV off (root mean square). Half of the valence offsets were within 0.38 eV, but 19 missed by over 1 eV, and the worst by 3.9 eV. Sorted afterwards, those with a face that is said to be made neutral by a partly filled plane, or with a warning of a field, did no better than predicting no change, and those with a gap of over 6 eV were about 1.2 eV off. The work and the dipole are unchecked. About a fifth of the library was added after this comparison: most of its magnets, ordered alloys and semimetals, every crystal of over 24 atoms, and those with Pr, Nd or a noble gas.", "properties": {"valence offset": {"bar": "missed, with a mean error in a change of 0.92 eV, against a bar of 0.35 and 1.76 for predicting no change", "least_change_taken_as_resolved": "0.95 eV"}, "conduction offset": {"bar": "missed, with a mean error in a change of 0.70 eV, against a bar of 0.35 and 1.42 for predicting no change", "least_change_taken_as_resolved": "0.95 eV"}}}, "known_limit": "Our DFT code often warns that a k-mesh, which is shifted off Γ, lacks the crystal's symmetry. For 107 bulk crystals with that warning, the HSE06 gaps were within 0.1 eV of VASP's. Its effect on the slabs is untested.", "warnings": ["Only those faces of Y₂SiO₅ that have small cells were tried, so it may have one of lower energy.", "Nothing tests how far the two crystals would react in time, or whether this interface could be grown. Other faces, endings or oxygen contents can give very different values."], "caution": "Some of these results are doubtful; see the notes after them.", "substrate": {"formula": "Y2SiO5", "space_group": "C2/c", "lattice_lengths_A": [14.412, 6.704, 10.377], "face": "(10-1)", "cells_in_the_ending": 1, "outer_planes_before_relaxing": "O₄, Y₂ at 0.4 Å, Si₂O₂ at 1.0 Å, Y₂O₂ at 1.7 Å", "on_the_relaxed_bare_face": "each element's outermost atom lies at a depth of 0.0 Å for O, 0.7 Å for Y and 0.9 Å for Si", "hse06_gap_eV": 6.56, "r2scan_rvv10_gap_without_spin_orbit_coupling_eV": 5.42, "spin_orbit_coupling_included": true, "bare_ionisation_energy_eV": 8.19, "bare_electron_affinity_eV": 1.63}, "film": {"formula": "HfO2", "space_group": "P2_1/c", "lattice_lengths_A": [5.093, 5.17, 5.267], "face": "(11-1)", "cells_in_the_ending": 1, "outer_planes_before_relaxing": "O, O₂ at 0.5 Å, Hf₂O at 1.0 Å, Hf₂O at 1.4 Å", "on_the_relaxed_bare_face": "each element's outermost atom lies at a depth of 0.0 Å for O and 0.9 Å for Hf", "note": "The lattice lengths are the unstrained crystal's, and the bare levels the strained film's.", "hse06_gap_eV": 5.67, "r2scan_rvv10_gap_without_spin_orbit_coupling_eV": 4.57, "spin_orbit_coupling_included": true, "bare_ionisation_energy_eV": 8.08, "bare_electron_affinity_eV": 2.42}, "fit": "2 cells of HfO₂(11-1) on 1 of Y₂SiO₅(10-1), with [101] along [010], in 83.7 Å² and 272 atoms; the film is strained by +0.3% and −4.3% in the plane and +1.7% along its normal", "values": {"valence_offset_eV": 0.46, "conduction_offset_eV": -0.43, "work_of_separation_J_per_m2": 1.65, "shortest_distance_across_A": 2.05, "interface_dipole_eV": 0.36, "alignment": "straddling (type I), with the lower conduction edge in HfO₂ and the higher valence edge in HfO₂"}, "standard_errors": {}, "definitions": {"valence_offset_eV": "The film's valence edge less the substrate's.", "conduction_offset_eV": "The film's conduction edge less the substrate's.", "work_of_separation_J_per_m2": "The energy to part the interface into two relaxed slabs, with the film still strained.", "shortest_distance_across_A": "The shortest distance between an atom of the substrate and one of the film.", "interface_dipole_eV": "How far joining raises the film's levels against the substrate's, from where a common vacuum level puts them."}, "search": ["the learned potential PET-MAD, with D3's dispersion, relaxed 32 placings of 2 pairs of endings, and has a work of separation of 1.64 J/m² for this one", "Y₂SiO₅ ends, before relaxing and in one cell of its face, in O₄, Y₂ at 0.4 Å, Si₂O₂ at 1.0 Å, Y₂O₂ at 1.7 Å", "HfO₂ ends, before relaxing and in one cell of its face, in O, O₂ at 0.5 Å, Hf₂O at 1.0 Å, Hf₂O at 1.4 Å"], "other_endings": ["in the same DFT with Y₂SiO₅ ending in O₂, Y₂O₂ at 0.4 Å, Si₂O₂ at 1.2 Å, Y₂O₂ at 1.8 Å, which ranks 0.20 J/m² behind: valence offset +0.08 eV, conduction offset −0.81 eV, dipole +0.99 eV and work of separation 1.57 J/m², with a bare ionisation energy of 7.17 eV for Y₂SiO₅ and Hf–O nearest across (its joined cell's furthest atom, of O, moved 1.21 Å; less sure, for a rearranged joined cell)"], "bonding": "shortest distance across 2.05 Å (Hf–O, the film's atom first); contacts within 1.17 times their covalent radii and 0.7 Å of both atoms' shortest: Hf–O 7.2 per nm² at 2.05–2.53 Å, O–Y 9.6 per nm² at 2.25–2.86 Å", "structure": {"cell_A": [[6.704, 0.0, 0.0], [0.0, 12.488, 0.0], [0.0, 0.0, 51.84]], "symbols": "O O O O Y Y O O Si Si Y Y O O O O O O O O Y Y Si Si O O Y Y O O O O O O O O Y Y O O Si Si Y Y O O O O O O O O Y Y Si Si O O Y Y O O O O O O O O Y Y O O Si Si Y Y O O O O O O O O Y Y Si Si O O Y Y O O O O O O O O Y Y O O Si Si Y Y O O O O O O O O Y Y Si Si O O Y Y O O O O O O O Hf O Hf Hf O Hf O O O O O O Hf O Hf Hf O Hf O O O O O O Hf O Hf Hf O Hf O O O O O O Hf O Hf Hf O Hf O O O O O O Hf O Hf Hf O Hf O O O O O O Hf O Hf Hf O Hf O O O O O O Hf O Hf Hf O Hf O O O O O O Hf O Hf Hf O Hf O O O O O O Hf O Hf Hf O Hf O O O O O O Hf O Hf Hf O Hf O O O O O O Hf O Hf Hf O Hf O O O O O O Hf O Hf Hf O Hf O O O", "substrate_atoms": 128, "positions_from_the_learned_potential_A": [[1.58, 6.9, 6.71], [1.78, 0.65, 6.71], [0.39, 9.42, 6.55], [2.98, 3.18, 6.57], [1.71, 4.81, 7.27], [1.65, 11.05, 7.26], [3.74, 10.59, 7.5], [6.33, 4.35, 7.5], [0.77, 8.1, 7.41], [2.59, 1.86, 7.42], [5.97, 2.32, 8.21], [4.08, 8.55, 8.22], [1.82, 8.75, 8.54], [1.52, 2.51, 8.54], [3.91, 1.32, 8.26], [6.14, 7.56, 8.24], [6.33, 0.09, 8.9], [3.73, 6.33, 8.9], [1.38, 5.3, 9.48], [1.97, 11.54, 9.48], [4.23, 11.78, 9.31], [5.83, 5.54, 9.31], [2.75, 5.92, 10.14], [0.6, 12.17, 10.14], [5.97, 3.35, 10.1], [4.09, 9.59, 10.1], [1.71, 9.34, 10.67], [1.65, 3.1, 10.67], [3.37, 4.61, 10.88], [6.68, 10.86, 10.87], [2.44, 7.16, 11.11], [0.92, 0.92, 11.11], [4.31, 12.09, 11.63], [5.74, 5.85, 11.63], [3.34, 2.12, 11.91], [0.01, 8.36, 11.91], [4.99, 9.9, 12.11], [5.06, 3.65, 12.11], [0.65, 3.32, 12.59], [2.7, 9.57, 12.59], [3.96, 0.81, 12.66], [6.09, 7.05, 12.66], [2.5, 7.41, 13.33], [0.85, 1.17, 13.33], [5.29, 1.43, 13.4], [4.77, 7.67, 13.4], [0.44, 6.56, 13.8], [2.91, 0.32, 13.8], [2.91, 5.28, 14.0], [0.44, 11.52, 14.0], [4.77, 10.41, 14.41], [5.29, 4.16, 14.41], [0.85, 4.43, 14.48], [2.5, 10.67, 14.48], [6.09, 11.03, 15.15], [3.96, 4.79, 15.15], [2.7, 8.52, 15.22], [0.65, 2.27, 15.22], [5.06, 1.94, 15.7], [4.99, 8.19, 15.7], [0.01, 9.72, 15.89], [3.34, 3.47, 15.89], [5.72, 12.25, 16.14], [4.33, 6.0, 16.14], [0.98, 4.72, 16.73], [2.37, 10.96, 16.73], [6.7, 7.25, 16.98], [3.36, 1.0, 16.98], [1.64, 2.53, 17.17], [1.71, 8.78, 17.17], [4.0, 8.45, 17.65], [6.06, 2.2, 17.65], [0.61, 5.93, 17.72], [2.74, 12.18, 17.72], [5.86, 0.05, 18.39], [4.2, 6.29, 18.39], [1.94, 6.56, 18.47], [1.41, 0.31, 18.47], [3.79, 11.69, 18.87], [6.27, 5.44, 18.87], [6.27, 10.4, 19.07], [3.79, 4.16, 19.07], [1.41, 3.05, 19.47], [1.94, 9.29, 19.47], [4.2, 9.55, 19.54], [5.86, 3.31, 19.54], [2.74, 3.67, 20.22], [0.61, 9.91, 20.22], [6.06, 1.16, 20.29], [4.0, 7.4, 20.29], [1.71, 7.07, 20.77], [1.64, 0.82, 20.77], [3.34, 2.32, 20.91], [6.7, 8.6, 20.96], [2.39, 4.86, 21.28], [0.95, 11.1, 21.28], [4.15, 9.75, 21.72], [5.63, 3.47, 21.74], [3.37, 12.31, 21.89], [6.63, 5.98, 21.76], [4.98, 7.57, 22.17], [5.04, 1.31, 22.12], [0.63, 1.08, 22.88], [2.75, 7.43, 22.81], [3.94, 11.01, 22.66], [5.96, 4.77, 22.59], [2.29, 5.41, 23.67], [0.82, 11.54, 23.67], [5.34, 11.49, 23.36], [4.64, 5.46, 23.3], [0.16, 4.34, 23.89], [3.01, 10.78, 23.99], [2.44, 3.17, 24.27], [0.88, 9.53, 25.16], [0.55, 6.94, 24.41], [4.63, 1.46, 24.28], [0.39, 2.29, 24.95], [2.96, 8.48, 24.87], [6.52, 8.29, 25.01], [3.59, 2.41, 25.08], [3.35, 6.42, 25.6], [0.0, 0.17, 25.55], [4.58, 11.99, 25.46], [5.55, 5.56, 25.42], [5.89, 7.74, 26.4], [2.83, 1.3, 26.04], [5.18, 8.62, 24.15], [4.63, 3.51, 25.66], [5.75, 8.61, 45.29], [2.73, 7.92, 44.89], [0.84, 11.01, 44.82], [0.77, 8.9, 44.39], [0.62, 6.91, 44.01], [5.9, 12.3, 44.07], [2.6, 11.65, 43.83], [4.44, 10.82, 44.44], [4.37, 8.84, 43.9], [4.5, 6.78, 43.29], [2.42, 9.75, 43.1], [6.23, 9.23, 42.83], [5.71, 12.46, 42.08], [2.92, 11.9, 41.74], [4.14, 8.63, 41.55], [0.95, 0.31, 41.17], [0.76, 10.82, 40.97], [2.65, 9.94, 40.91], [6.09, 9.33, 40.78], [1.3, 8.43, 40.73], [4.43, 0.24, 40.48], [4.61, 10.65, 40.12], [5.82, 7.39, 39.93], [6.38, 0.39, 39.57], [2.45, 10.35, 38.89], [6.36, 9.6, 38.53], [4.21, 0.09, 38.33], [4.39, 10.49, 37.97], [4.16, 8.51, 37.85], [6.08, 7.67, 37.7], [2.83, 7.01, 37.57], [1.4, 12.41, 37.42], [1.17, 10.44, 37.29], [1.35, 8.35, 36.93], [5.9, 11.33, 36.74], [3.11, 10.58, 36.38], [5.89, 8.05, 35.7], [3.09, 7.3, 35.34], [0.94, 10.27, 35.14], [1.13, 8.19, 34.78], [4.24, 12.46, 34.66], [6.17, 11.62, 34.51], [2.92, 10.96, 34.37], [4.84, 10.11, 34.22], [4.61, 8.14, 34.1], [1.44, 12.3, 33.74], [2.64, 9.03, 33.54], [6.55, 8.28, 33.18], [5.97, 12.0, 32.51], [3.18, 11.25, 32.12], [4.37, 7.98, 31.94], [1.22, 12.14, 31.59], [0.98, 10.16, 31.49], [2.89, 9.32, 31.26], [6.35, 8.68, 31.2], [1.57, 7.83, 30.98], [4.71, 12.08, 30.89], [4.85, 9.99, 30.52], [6.09, 6.75, 30.36], [6.65, 12.22, 29.96], [2.64, 9.78, 29.24], [6.64, 9.04, 28.95], [4.44, 11.9, 28.74], [4.6, 9.8, 28.34], [4.37, 7.82, 28.46], [6.41, 7.11, 28.27], [6.5, 0.11, 27.97], [1.72, 11.8, 27.69], [1.4, 9.82, 27.59], [1.64, 7.78, 27.31], [6.06, 10.72, 27.15], [3.4, 9.95, 26.64], [2.4, 2.37, 45.29], [6.08, 1.68, 44.89], [4.19, 4.77, 44.82], [4.13, 2.66, 44.39], [3.97, 0.66, 44.01], [2.54, 6.06, 44.07], [5.95, 5.41, 43.83], [1.08, 4.58, 44.44], [1.02, 2.59, 43.9], [1.15, 0.54, 43.29], [5.77, 3.51, 43.1], [2.88, 2.99, 42.83], [2.36, 6.21, 42.08], [6.27, 5.66, 41.74], [0.79, 2.39, 41.55], [4.3, 6.56, 41.17], [4.11, 4.58, 40.97], [6.0, 3.7, 40.91], [2.74, 3.09, 40.78], [4.66, 2.19, 40.73], [1.08, 6.48, 40.48], [1.26, 4.4, 40.12], [2.47, 1.14, 39.93], [3.03, 6.64, 39.57], [5.8, 4.11, 38.89], [3.01, 3.35, 38.53], [0.86, 6.33, 38.33], [1.04, 4.24, 37.97], [0.81, 2.27, 37.85], [2.73, 1.43, 37.7], [6.18, 0.77, 37.57], [4.75, 6.17, 37.42], [4.52, 4.2, 37.29], [4.7, 2.11, 36.93], [2.55, 5.09, 36.74], [6.46, 4.33, 36.38], [2.53, 1.81, 35.7], [6.45, 1.05, 35.34], [4.29, 4.03, 35.14], [4.48, 1.94, 34.78], [0.89, 6.21, 34.66], [2.81, 5.37, 34.51], [6.27, 4.71, 34.37], [1.49, 3.87, 34.22], [1.25, 1.9, 34.1], [4.79, 6.05, 33.74], [5.99, 2.79, 33.54], [3.2, 2.03, 33.18], [2.62, 5.75, 32.51], [6.55, 5.02, 32.13], [1.03, 1.73, 31.95], [4.55, 5.89, 31.56], [4.34, 3.91, 31.53], [6.26, 3.08, 31.34], [3.02, 2.42, 31.2], [4.94, 1.57, 31.02], [1.39, 5.84, 30.9], [1.54, 3.75, 30.57], [2.72, 0.48, 30.33], [3.31, 5.9, 29.95], [6.07, 3.54, 29.35], [3.32, 2.66, 29.03], [1.14, 5.72, 28.73], [1.34, 3.63, 28.41], [1.1, 1.65, 28.2], [3.02, 0.81, 28.19], [3.08, 6.37, 27.82], [5.13, 5.56, 27.65], [4.82, 3.51, 27.78], [5.0, 1.42, 27.38], [2.91, 4.38, 27.38], [0.16, 3.75, 26.74]], "relaxed_positions_A": [[1.58, 6.9, 6.71], [1.78, 0.65, 6.71], [0.39, 9.42, 6.55], [2.98, 3.18, 6.57], [1.71, 4.81, 7.27], [1.65, 11.05, 7.26], [3.74, 10.59, 7.5], [6.33, 4.35, 7.5], [0.77, 8.1, 7.41], [2.59, 1.86, 7.42], [5.97, 2.32, 8.21], [4.08, 8.55, 8.22], [1.82, 8.75, 8.54], [1.52, 2.51, 8.54], [3.91, 1.32, 8.26], [6.14, 7.56, 8.24], [6.33, 0.09, 8.9], [3.73, 6.33, 8.9], [1.38, 5.3, 9.48], [1.97, 11.54, 9.48], [4.23, 11.78, 9.31], [5.83, 5.54, 9.31], [2.75, 5.92, 10.14], [0.6, 12.17, 10.14], [5.97, 3.35, 10.1], [4.09, 9.59, 10.1], [1.71, 9.34, 10.67], [1.65, 3.1, 10.67], [3.37, 4.61, 10.88], [6.68, 10.86, 10.87], [2.44, 7.16, 11.11], [0.92, 0.92, 11.11], [4.31, 12.09, 11.63], [5.74, 5.85, 11.63], [3.34, 2.12, 11.91], [0.01, 8.36, 11.91], [4.99, 9.9, 12.11], [5.06, 3.65, 12.11], [0.65, 3.32, 12.59], [2.7, 9.57, 12.59], [3.96, 0.81, 12.66], [6.09, 7.05, 12.66], [2.5, 7.41, 13.33], [0.85, 1.17, 13.33], [5.29, 1.43, 13.4], [4.77, 7.67, 13.4], [0.44, 6.56, 13.8], [2.91, 0.32, 13.8], [2.91, 5.28, 14.0], [0.44, 11.52, 14.0], [4.77, 10.41, 14.41], [5.29, 4.16, 14.41], [0.85, 4.43, 14.48], [2.5, 10.67, 14.48], [6.09, 11.03, 15.15], [3.96, 4.79, 15.15], [2.7, 8.52, 15.22], [0.65, 2.27, 15.22], [5.06, 1.94, 15.7], [4.99, 8.19, 15.7], [0.01, 9.72, 15.89], [3.34, 3.47, 15.89], [5.72, 12.25, 16.14], [4.33, 6.0, 16.14], [0.98, 4.72, 16.73], [2.37, 10.96, 16.73], [6.7, 7.25, 16.98], [3.36, 1.0, 16.98], [1.64, 2.53, 17.17], [1.71, 8.78, 17.17], [4.0, 8.45, 17.65], [6.06, 2.2, 17.65], [0.61, 5.93, 17.72], [2.74, 12.18, 17.72], [5.86, 0.05, 18.39], [4.2, 6.29, 18.39], [1.94, 6.56, 18.47], [1.41, 0.31, 18.47], [3.79, 11.69, 18.87], [6.27, 5.44, 18.87], [6.27, 10.4, 19.07], [3.79, 4.16, 19.07], [1.41, 3.05, 19.47], [1.94, 9.29, 19.47], [4.2, 9.55, 19.54], [5.86, 3.31, 19.54], [2.74, 3.67, 20.22], [0.61, 9.91, 20.22], [6.06, 1.16, 20.29], [4.0, 7.4, 20.29], [1.71, 7.07, 20.77], [1.64, 0.82, 20.77], [3.34, 2.32, 20.92], [6.7, 8.6, 20.97], [2.4, 4.87, 21.26], [0.95, 11.1, 21.28], [4.15, 9.73, 21.72], [5.65, 3.48, 21.75], [3.38, 12.31, 21.89], [6.68, 6.0, 21.84], [4.98, 7.59, 22.17], [5.05, 1.32, 22.15], [0.63, 1.1, 22.88], [2.74, 7.44, 22.83], [3.96, 11.0, 22.65], [5.98, 4.78, 22.62], [2.29, 5.4, 23.65], [0.86, 11.56, 23.63], [5.38, 11.49, 23.32], [4.65, 5.48, 23.29], [0.16, 4.34, 23.92], [3.03, 10.76, 23.98], [2.47, 3.18, 24.2], [0.88, 9.55, 25.2], [0.57, 6.98, 24.52], [4.54, 1.36, 24.33], [0.49, 2.26, 24.97], [2.94, 8.47, 24.88], [6.51, 8.32, 25.05], [3.57, 2.42, 25.09], [3.39, 6.43, 25.62], [0.04, 0.14, 25.5], [4.7, 11.82, 25.45], [5.52, 5.57, 25.42], [5.86, 7.81, 26.44], [2.68, 1.52, 26.14], [5.19, 8.69, 24.17], [4.63, 3.51, 25.65], [5.74, 8.58, 45.3], [2.72, 7.89, 44.89], [0.82, 10.98, 44.82], [0.76, 8.87, 44.39], [0.6, 6.87, 44.01], [5.88, 12.27, 44.08], [2.58, 11.62, 43.84], [4.42, 10.79, 44.44], [4.36, 8.8, 43.9], [4.49, 6.75, 43.29], [2.41, 9.72, 43.1], [6.22, 9.2, 42.83], [5.7, 12.42, 42.09], [2.91, 11.87, 41.74], [4.13, 8.6, 41.55], [0.93, 0.28, 41.17], [0.74, 10.79, 40.97], [2.64, 9.91, 40.91], [6.08, 9.3, 40.79], [1.29, 8.4, 40.74], [4.42, 0.21, 40.48], [4.6, 10.62, 40.12], [5.8, 7.36, 39.93], [6.37, 0.36, 39.57], [2.44, 10.32, 38.89], [6.35, 9.57, 38.53], [4.19, 0.06, 38.33], [4.38, 10.45, 37.97], [4.15, 8.48, 37.85], [6.07, 7.64, 37.7], [2.82, 6.98, 37.57], [1.39, 12.38, 37.42], [1.16, 10.41, 37.3], [1.34, 8.32, 36.94], [5.89, 11.3, 36.74], [3.1, 10.55, 36.38], [5.87, 8.02, 35.7], [3.08, 7.27, 35.34], [0.93, 10.24, 35.14], [1.11, 8.15, 34.78], [4.23, 12.42, 34.66], [6.15, 11.58, 34.51], [2.9, 10.92, 34.38], [4.82, 10.08, 34.22], [4.59, 8.11, 34.1], [1.42, 12.26, 33.74], [2.62, 9.0, 33.55], [6.53, 8.25, 33.18], [5.96, 11.96, 32.51], [3.17, 11.23, 32.14], [4.36, 7.95, 31.94], [1.21, 12.1, 31.59], [0.97, 10.13, 31.53], [2.88, 9.29, 31.27], [6.34, 8.67, 31.2], [1.57, 7.81, 30.96], [4.68, 12.06, 30.91], [4.83, 9.97, 30.54], [6.09, 6.73, 30.37], [6.64, 12.15, 29.98], [2.62, 9.79, 29.25], [6.62, 9.04, 28.97], [4.43, 11.89, 28.76], [4.59, 9.78, 28.36], [4.36, 7.81, 28.52], [6.39, 7.09, 28.29], [6.47, 0.11, 28.02], [1.69, 11.81, 27.68], [1.38, 9.82, 27.61], [1.65, 7.78, 27.34], [6.05, 10.72, 27.16], [3.41, 9.95, 26.65], [2.39, 2.34, 45.3], [6.07, 1.65, 44.89], [4.17, 4.74, 44.82], [4.11, 2.63, 44.39], [3.95, 0.63, 44.01], [2.53, 6.03, 44.08], [5.94, 5.37, 43.84], [1.07, 4.54, 44.44], [1.01, 2.56, 43.9], [1.14, 0.51, 43.29], [5.76, 3.47, 43.1], [2.87, 2.95, 42.83], [2.35, 6.18, 42.09], [6.26, 5.63, 41.74], [0.78, 2.36, 41.55], [4.29, 6.53, 41.17], [4.09, 4.54, 40.97], [5.99, 3.67, 40.91], [2.73, 3.06, 40.79], [4.64, 2.16, 40.74], [1.07, 6.45, 40.48], [1.25, 4.37, 40.12], [2.45, 1.11, 39.93], [3.01, 6.6, 39.57], [5.79, 4.08, 38.89], [3.0, 3.32, 38.53], [0.84, 6.3, 38.33], [1.03, 4.21, 37.97], [0.79, 2.24, 37.85], [2.72, 1.4, 37.7], [6.17, 0.74, 37.57], [4.74, 6.14, 37.42], [4.51, 4.16, 37.3], [4.69, 2.08, 36.94], [2.54, 5.06, 36.74], [6.45, 4.3, 36.38], [2.52, 1.78, 35.7], [6.43, 1.02, 35.34], [4.28, 4.0, 35.14], [4.46, 1.91, 34.78], [0.88, 6.18, 34.66], [2.8, 5.34, 34.51], [6.26, 4.68, 34.38], [1.47, 3.84, 34.22], [1.24, 1.86, 34.1], [4.78, 6.02, 33.74], [5.97, 2.76, 33.55], [3.18, 2.0, 33.18], [2.6, 5.72, 32.51], [6.54, 4.99, 32.14], [1.02, 1.7, 31.95], [4.55, 5.86, 31.56], [4.33, 3.87, 31.56], [6.26, 3.06, 31.33], [3.01, 2.4, 31.2], [4.94, 1.54, 31.0], [1.38, 5.82, 30.91], [1.53, 3.73, 30.57], [2.71, 0.45, 30.35], [3.31, 5.87, 29.96], [6.05, 3.57, 29.36], [3.32, 2.64, 29.03], [1.14, 5.71, 28.73], [1.34, 3.62, 28.4], [1.05, 1.62, 28.35], [2.99, 0.79, 28.18], [3.08, 6.37, 27.84], [5.15, 5.55, 27.64], [4.81, 3.48, 27.78], [4.97, 1.37, 27.35], [2.92, 4.38, 27.39], [0.15, 3.68, 26.77]], "largest_force_eV_per_A": 0.06}, "notes_on_the_results": {"warnings": ["The joined cell has rearranged, moving an atom of O in Y₂SiO₅ by 2.8 Å, and another search could end elsewhere."]}, "run_times": ["structure search with the learned potential PET-MAD and D3 (272 atoms): 1,461 s on 16 vCPUs (AMD EPYC).", "r²SCAN+rVV10 potentials and edges of a bulk crystal in our DFT code, 2 runs (12 to 32 atoms): 13 to 22 s each on 16 vCPUs (AMD EPYC, Intel Xeon).", "HSE06 band edges of a bulk crystal in our DFT code (32 atoms): 7 s on 60 vCPUs (AMD EPYC).", "HSE06 band edges of a bulk crystal in our DFT code (12 atoms): 9 s on 16 vCPUs (AMD EPYC).", "r²SCAN+rVV10 relaxation of a slab in our DFT code, 5 runs (128 to 272 atoms): 109 to 2,077 s each on 16 vCPUs (AMD EPYC).", "r²SCAN+rVV10 single point of a slab in our DFT code, 5 runs (128 to 272 atoms): 65 to 528 s each on 16 vCPUs (AMD EPYC)."]}